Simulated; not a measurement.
{"formula": "Y2Os2Ge2B", "space_group": "C2/m", "property": "plasma frequency and Fermi velocity", "method": {"name": "r²SCAN", "program": "The DFT code and BoltzTraP2 26.3.1", "known_error": "In our tests on 28 metals, its plasma frequencies missed the measured ones by 13% in the median and were mostly too high, most of all in the magnets Fe and FeSn, at 1.7 and 2.6 times the measured."}, "notes": ["BoltzTraP2 interpolated the bands from 3449 irreducible k-points. The sums over the Fermi surface are at 300 K, without spin–orbit coupling. The plasma frequency is Drude's, unscreened. All electrons are taken to have one mean free path λ, which isn't calculated. Correlations that make electrons heavier are left out."], "structure": {"cell": {"a": 10.987, "b": 4.217, "c": 6.946, "beta": 128.52}, "sites": [["Y", "4i", 0.4365, 0, 0.1685], ["Os", "4i", 0.2097, 0, 0.3133], ["Ge", "4i", 0.1555, 0, 0.6103], ["B", "2a", 0, 0, 0]], "relaxed_in": "r²SCAN", "starting_structure": "a guess, made by putting other elements into another crystal's structure, and relaxing or resizing it with learned potentials"}, "values": {"plasma_frequency_eV": 2.77, "rms_fermi_velocity_1e5_m_per_s": 3.91, "resistivity_times_mean_free_path_1e-16_ohm_m2": 27.6, "lowest_plasma_frequency_eV": 1.9, "highest_plasma_frequency_eV": 3.34, "resistivity_times_mean_free_path_along_best_axis_1e-16_ohm_m2": 20.4, "resistivity_times_mean_free_path_along_worst_axis_1e-16_ohm_m2": 45.6}, "ground_state": {"method": "r²SCAN", "program": "dft", "energy_above_hull_meV_per_atom": 0, "magnetic_order": "none"}, "notes_on_the_results": {"notes": ["The plasma frequency is 3.34 eV along b, 2.86 at 6° from the normal to the bc plane and 1.90 at 6° from c, with a root mean square of 2.77. On their own k-mesh, these sums have 0.34 states per eV and atom at the Fermi level.", "The resistivity times λ is 20.4 × 10⁻¹⁶ Ω m² along b, 26.5 at 4° from the normal to the bc plane and 45.6 at 4° from c, with a harmonic mean of 27.6."]}, "run_times": {"this_property": ["r²SCAN single point with band energies, 8 runs (7 atoms, 360 k-points): from 10 s (bands at 163 k-points) to 45 s (bands at 1,725 k-points) on 16 vCPUs (Intel Xeon), summing to 2.8 min.", "BoltzTraP2, band interpolation and Boltzmann transport, 3 runs (7 atoms, 4 bands): from 3 s (163 irreducible k-points) to 7 s (1,150 irreducible k-points) on 4 vCPUs (Intel Xeon), summing to 14 s.", "BoltzTraP2, band interpolation and Boltzmann transport (7 atoms, 4 bands, 3,449 irreducible k-points): 28 s on 32 vCPUs (AMD EPYC).", "Together these used 60 vCPU-minutes."]}}